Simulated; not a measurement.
{"material": "P312 SrGeTeO₆(11-22) on R-3m GeSb₂Te₄(0001)", "family": "junctions of semiconductors and insulators", "design": {"substrate": "GeSb2Te4", "film": "SrGeTeO6", "fit": 1}, "method": "One abrupt interface between two stoichiometric slabs in vacuum, at 0 K, with the film strained to the substrate. Indices are on the axes of each space group's standard setting. Each crystal was relaxed beforehand in r²SCAN+rVV10 in VASP. The learned potential PET-MAD ranked its faces and endings, and with D3 chose the arrangement, and but for magnetic metals and some other magnets set the film's thinning and inner displacements and each slab's far face, which DFT holds as they are. r²SCAN+rVV10 in our DFT code (PAW, 480 eV, dipole correction) relaxed up to 6 Å on each side of the interface, and the same atoms of each slab alone, for up to three pairs of endings. The values are those of the pair with the highest work of separation less the cost of its two cuts, which is the potential's less what the bare slabs gain in DFT. Band edges are those of the unstrained bulk crystals in HSE06, plus any spin–orbit shift, lined up by the atoms' potentials in each slab's middle, and followed to the interface along any field there. The spin–orbit shifts of GeSb₂Te₄ are HSE06's own, on that build. They're how far the whole zone's edges move, against the mean potential, when the coupling is turned on. The spin–orbit shifts of SrGeTeO₆ are from r²SCAN in VASP.", "check_against_measurements": {"summary": "The valence offsets were compared with published measurements on 103 pairs, whatever face was measured, and the conduction offsets on 40, many of them derived from measured gaps. They were 0.91 and 0.93 eV off (root mean square). Half of the valence offsets were within 0.38 eV, but 19 missed by over 1 eV, and the worst by 3.9 eV. Sorted afterwards, those with a face that is said to be made neutral by a partly filled plane, or with a warning of a field, did no better than predicting no change, and those with a gap of over 6 eV were about 1.2 eV off. The work and the dipole are unchecked. About a fifth of the library was added after this comparison: most of its magnets, ordered alloys and semimetals, every crystal of over 24 atoms, and those with Pr, Nd or a noble gas.", "properties": {"valence offset": {"bar": "missed, with a mean error in a change of 0.92 eV, against a bar of 0.35 and 1.76 for predicting no change", "least_change_taken_as_resolved": "0.95 eV"}, "conduction offset": {"bar": "missed, with a mean error in a change of 0.70 eV, against a bar of 0.35 and 1.42 for predicting no change", "least_change_taken_as_resolved": "0.95 eV"}}}, "known_limit": "Our DFT code often warns that a k-mesh, which is shifted off Γ, lacks the crystal's symmetry. For 107 bulk crystals with that warning, the HSE06 gaps were within 0.1 eV of VASP's. Its effect on the slabs is untested.", "warnings": ["GeSb₂Te₄ is a small ordered cell, which stands for a crystal whose mixed atoms are usually disordered. Its gap and band edges may differ from a random one's by a few tenths of an eV.", "Nothing tests how far the two crystals would react in time, or whether this interface could be grown. Other faces, endings or oxygen contents can give very different values."], "caution": "Some of these results are doubtful; see the notes after them.", "substrate": {"formula": "GeSb2Te4", "space_group": "R-3m", "lattice_lengths_A": [4.26, 4.26, 41.25], "face": "(0001)", "cells_in_the_ending": 1, "outer_planes_before_relaxing": "Te, Sb at 1.7 Å", "on_the_relaxed_bare_face": "each element's outermost atom lies at a depth of 0.0 Å for Te, 1.7 Å for Sb and 5.4 Å for Ge", "hse06_gap_eV": 0.12, "r2scan_rvv10_gap_without_spin_orbit_coupling_eV": 0.31, "spin_orbit_coupling_included": true, "bare_ionisation_energy_eV": 4.61, "bare_electron_affinity_eV": 4.49}, "film": {"formula": "SrGeTeO6", "space_group": "P312", "lattice_lengths_A": [5.067, 5.067, 5.397], "face": "(11-22)", "cells_in_the_ending": 1, "outer_planes_before_relaxing": "O, O₂ at 0.8 Å, SrGeTe at 1.2 Å, O₃ at 1.7 Å (the cut goes through a plane of O₃, and leaves it partly filled, with O)", "on_the_relaxed_bare_face": "each element's outermost atom lies at a depth of 0.0 Å for O, 1.2 Å for Sr, 1.2 Å for Te and 1.3 Å for Ge", "note": "The lattice lengths are the unstrained crystal's, and the bare levels the strained film's.", "hse06_gap_eV": 5.25, "r2scan_rvv10_gap_without_spin_orbit_coupling_eV": 4.07, "spin_orbit_coupling_included": true, "bare_ionisation_energy_eV": 8.52, "bare_electron_affinity_eV": 3.27}, "fit": "1 cell of SrGeTeO₆(11-22) on 4 of GeSb₂Te₄(0001), with [11-2-3] along [10-10], in 62.9 Å² and 146 atoms; the film is strained by −0.3% and −2.9% in the plane and +1.4% along its normal", "values": {"valence_offset_eV": -3.12, "conduction_offset_eV": 2.0, "work_of_separation_J_per_m2": 0.33, "shortest_distance_across_A": 1.99, "interface_dipole_eV": 0.78, "alignment": "straddling (type I), with the lower conduction edge in GeSb₂Te₄ and the higher valence edge in GeSb₂Te₄"}, "standard_errors": {}, "definitions": {"valence_offset_eV": "The film's valence edge less the substrate's.", "conduction_offset_eV": "The film's conduction edge less the substrate's.", "work_of_separation_J_per_m2": "The energy to part the interface into two relaxed slabs, with the film still strained.", "shortest_distance_across_A": "The shortest distance between an atom of the substrate and one of the film.", "interface_dipole_eV": "How far joining raises the film's levels against the substrate's, from where a common vacuum level puts them."}, "search": ["the learned potential PET-MAD, with D3's dispersion, relaxed 32 placings, and has a work of separation of 0.35 J/m² for this one", "GeSb₂Te₄ ends, before relaxing and in one cell of its face, in Te, Sb at 1.7 Å", "SrGeTeO₆ ends, before relaxing and in one cell of its face, in O, O₂ at 0.8 Å, SrGeTe at 1.2 Å, O₃ at 1.7 Å (the cut goes through a plane of O₃, and leaves it partly filled, with O)", "SrGeTeO₆ is chiral, and the search may have laid it in either hand"], "other_endings": [], "bonding": "shortest distance across 1.99 Å (O–Te, the film's atom first); contacts within 1.17 times their covalent radii and 0.7 Å of both atoms' shortest: O–Te 3.2 per nm² at 1.99–2.17 Å, Sr–Te 1.6 per nm² at 3.70 Å", "structure": {"cell_A": [[0.0, 7.378, 0.0], [-8.52, 0.0, 0.0], [0.0, 0.0, 60.48]], "symbols": "Te Sb Te Ge Te Sb Te Te Sb Te Ge Te Sb Te Te Sb Te Ge Te Sb Te Te Sb Te Ge Te Sb Te Te Sb Te Ge Te Sb Te Te Sb Te Ge Te Sb Te Te Sb Te Ge Te Sb Te Te Sb Te Ge Te Sb Te O O O Sr Ge Te O O O O O O Sr Ge Te O O O O O O Sr Ge Te O O O O O O Sr Ge Te O O O O O O Sr Ge Te O O O O O O Sr Ge Te O O O O O O Sr Ge Te O O O O O O Sr Ge Te O O O O O O Sr Ge Te O O O O O O Sr Ge Te O O O", "substrate_atoms": 56, "positions_from_the_learned_potential_A": [[-4.26, 2.46, 7.6], [-2.12, 1.23, 9.3], [-4.26, 0.0, 11.31], [-4.26, 2.46, 12.96], [-2.13, 1.23, 14.65], [-2.13, 3.69, 16.66], [-4.26, 2.46, 18.36], [-2.13, 1.23, 21.32], [-4.26, 0.0, 23.02], [-4.26, 2.46, 25.02], [-2.13, 1.23, 26.71], [-2.11, 3.73, 28.36], [-4.35, 2.4, 30.38], [-2.33, 1.22, 32.39], [-6.39, 6.15, 7.6], [-4.25, 4.92, 9.3], [-6.39, 3.69, 11.31], [-6.39, 6.15, 12.96], [-4.26, 4.92, 14.65], [-4.26, 7.38, 16.66], [-6.39, 6.15, 18.36], [-4.26, 4.92, 21.32], [-6.39, 3.69, 23.02], [-6.39, 6.15, 25.02], [-4.26, 4.92, 26.71], [-4.25, 0.0, 28.32], [-6.39, 6.08, 30.33], [-4.31, 4.91, 32.04], [-8.52, 2.46, 7.6], [-6.38, 1.23, 9.3], [-8.52, 0.0, 11.31], [-8.52, 2.46, 12.96], [-6.39, 1.23, 14.65], [-6.39, 3.69, 16.66], [-8.52, 2.46, 18.36], [-6.39, 1.23, 21.32], [-8.52, 0.0, 23.02], [-8.52, 2.46, 25.02], [-6.39, 1.23, 26.71], [-6.35, 3.69, 28.35], [-0.13, 2.3, 30.48], [-6.39, 1.18, 32.02], [-2.13, 6.15, 7.6], [-8.51, 4.92, 9.3], [-2.13, 3.69, 11.31], [-2.13, 6.15, 12.96], [-0.0, 4.92, 14.65], [-0.0, 7.38, 16.66], [-2.13, 6.15, 18.36], [-0.0, 4.92, 21.32], [-2.13, 3.69, 23.02], [-2.13, 6.15, 25.02], [-0.0, 4.92, 26.71], [-0.01, 0.01, 28.33], [-2.17, 5.99, 30.34], [-8.52, 4.91, 31.99], [-5.75, 3.44, 52.88], [-3.67, 5.25, 52.22], [-7.73, 5.27, 52.13], [-5.92, 6.96, 51.69], [-7.15, 3.73, 51.61], [-4.31, 3.62, 51.63], [-7.28, 1.83, 51.47], [-4.14, 1.7, 51.45], [-1.46, 1.32, 51.18], [-5.71, 4.1, 50.44], [-8.42, 3.63, 50.22], [-2.94, 3.55, 50.29], [-1.38, 5.58, 50.58], [-2.86, 1.67, 49.99], [-0.02, 1.72, 49.97], [-3.06, 7.19, 49.64], [-8.25, 7.2, 49.66], [-5.71, 6.97, 49.3], [-1.47, 1.92, 48.74], [-4.09, 1.8, 48.58], [-7.28, 1.79, 48.52], [-5.69, 3.58, 47.97], [-7.13, 7.33, 48.11], [-4.24, 7.31, 48.11], [-7.23, 5.5, 47.68], [-4.1, 5.44, 47.65], [-1.44, 5.22, 47.43], [-5.7, 0.36, 46.92], [-8.35, 0.08, 46.7], [-2.99, 0.05, 46.66], [-1.41, 1.9, 46.23], [-2.85, 5.59, 46.23], [-8.5, 5.59, 46.23], [-2.97, 3.73, 45.8], [-8.27, 3.7, 45.83], [-5.69, 3.51, 45.55], [-1.44, 6.01, 45.05], [-4.09, 5.73, 44.82], [-7.25, 5.7, 44.79], [-5.66, 0.17, 44.35], [-7.11, 3.86, 44.36], [-4.24, 3.86, 44.36], [-7.23, 2.01, 43.92], [-4.01, 1.97, 43.96], [-1.43, 1.78, 43.68], [-5.7, 4.28, 43.18], [-8.35, 4.0, 42.95], [-2.99, 3.97, 42.92], [-1.41, 5.82, 42.48], [-2.85, 2.13, 42.49], [-8.5, 2.13, 42.49], [-2.97, 0.28, 42.05], [-8.27, 0.25, 42.08], [-5.69, 0.05, 41.8], [-1.44, 2.55, 41.3], [-4.09, 2.27, 41.08], [-7.25, 2.24, 41.04], [-5.66, 4.09, 40.61], [-7.11, 0.4, 40.61], [-4.24, 0.4, 40.61], [-7.23, 5.93, 40.18], [-4.01, 5.9, 40.21], [-1.43, 5.7, 39.93], [-5.69, 0.74, 39.39], [-8.33, 0.54, 39.21], [-2.99, 0.53, 39.15], [-1.38, 2.35, 38.71], [-2.84, 6.05, 38.75], [-8.48, 6.04, 38.75], [-2.97, 4.2, 38.3], [-8.31, 4.17, 38.33], [-5.68, 3.98, 38.07], [-1.43, 6.45, 37.57], [-4.01, 6.2, 37.28], [-7.26, 6.17, 37.3], [-5.69, 0.51, 36.69], [-7.13, 4.32, 36.84], [-4.25, 4.32, 36.85], [-7.15, 2.47, 36.5], [-4.03, 2.41, 36.43], [-1.33, 1.98, 35.9], [-5.68, 4.71, 35.65], [-8.39, 4.39, 35.54], [-2.94, 4.37, 35.39], [-1.2, 6.36, 35.19], [-2.82, 2.53, 35.05], [-8.19, 2.34, 34.88], [-3.37, 0.98, 34.26], [-7.79, 0.47, 34.89], [-2.12, 2.96, 33.37]], "relaxed_positions_A": [[-4.26, 2.46, 7.6], [-2.12, 1.23, 9.3], [-4.26, 0.0, 11.31], [-4.26, 2.46, 12.96], [-2.13, 1.23, 14.65], [-2.13, 3.69, 16.66], [-4.26, 2.46, 18.36], [-2.13, 1.23, 21.32], [-4.26, 0.0, 23.02], [-4.26, 2.46, 25.02], [-2.13, 1.23, 26.71], [-2.1, 3.72, 28.43], [-4.39, 2.41, 30.41], [-2.32, 1.21, 32.38], [-6.39, 6.15, 7.6], [-4.25, 4.92, 9.3], [-6.39, 3.69, 11.31], [-6.39, 6.15, 12.96], [-4.26, 4.92, 14.65], [-4.26, 7.38, 16.66], [-6.39, 6.15, 18.36], [-4.26, 4.92, 21.32], [-6.39, 3.69, 23.02], [-6.39, 6.15, 25.02], [-4.26, 4.92, 26.71], [-4.24, 0.02, 28.36], [-6.39, 6.1, 30.35], [-4.31, 4.88, 32.1], [-8.52, 2.46, 7.6], [-6.38, 1.23, 9.3], [-8.52, 0.0, 11.31], [-8.52, 2.46, 12.96], [-6.39, 1.23, 14.65], [-6.39, 3.69, 16.66], [-8.52, 2.46, 18.36], [-6.39, 1.23, 21.32], [-8.52, 0.0, 23.02], [-8.52, 2.46, 25.02], [-6.39, 1.23, 26.71], [-6.37, 3.71, 28.36], [-0.11, 2.33, 30.55], [-6.38, 1.18, 32.1], [-2.13, 6.15, 7.6], [-8.51, 4.92, 9.3], [-2.13, 3.69, 11.31], [-2.13, 6.15, 12.96], [0.0, 4.92, 14.65], [0.0, 7.38, 16.66], [-2.13, 6.15, 18.36], [0.0, 4.92, 21.32], [-2.13, 3.69, 23.02], [-2.13, 6.15, 25.02], [0.0, 4.92, 26.71], [-0.0, 0.03, 28.37], [-2.17, 5.91, 30.35], [-8.5, 4.9, 32.04], [-5.74, 3.41, 52.88], [-3.66, 5.22, 52.22], [-7.72, 5.24, 52.13], [-5.91, 6.93, 51.69], [-7.14, 3.7, 51.61], [-4.3, 3.59, 51.64], [-7.27, 1.8, 51.47], [-4.13, 1.67, 51.45], [-1.46, 1.29, 51.18], [-5.71, 4.07, 50.44], [-8.41, 3.6, 50.22], [-2.93, 3.52, 50.29], [-1.37, 5.55, 50.59], [-2.85, 1.64, 49.99], [-0.01, 1.69, 49.98], [-3.05, 7.16, 49.64], [-8.24, 7.17, 49.66], [-5.7, 6.94, 49.3], [-1.46, 1.89, 48.74], [-4.08, 1.77, 48.58], [-7.27, 1.76, 48.52], [-5.69, 3.55, 47.97], [-7.12, 7.3, 48.11], [-4.23, 7.28, 48.11], [-7.22, 5.47, 47.69], [-4.09, 5.41, 47.65], [-1.43, 5.19, 47.43], [-5.69, 0.33, 46.93], [-8.34, 0.05, 46.7], [-2.98, 0.02, 46.67], [-1.4, 1.86, 46.23], [-2.84, 5.55, 46.24], [-8.49, 5.56, 46.24], [-2.96, 3.7, 45.8], [-8.26, 3.67, 45.83], [-5.68, 3.48, 45.55], [-1.43, 5.98, 45.05], [-4.08, 5.7, 44.83], [-7.24, 5.67, 44.79], [-5.66, 0.14, 44.36], [-7.1, 3.83, 44.36], [-4.23, 3.83, 44.36], [-7.22, 1.98, 43.93], [-4.0, 1.94, 43.96], [-1.42, 1.75, 43.68], [-5.69, 4.25, 43.18], [-8.34, 3.97, 42.95], [-2.98, 3.94, 42.92], [-1.4, 5.79, 42.48], [-2.84, 2.1, 42.49], [-8.49, 2.1, 42.49], [-2.96, 0.25, 42.05], [-8.26, 0.22, 42.08], [-5.68, 0.02, 41.81], [-1.43, 2.52, 41.31], [-4.08, 2.24, 41.08], [-7.24, 2.21, 41.05], [-5.66, 4.06, 40.61], [-7.1, 0.37, 40.61], [-4.23, 0.37, 40.62], [-7.22, 5.9, 40.18], [-4.0, 5.86, 40.21], [-1.42, 5.67, 39.93], [-5.68, 0.72, 39.4], [-8.32, 0.5, 39.21], [-3.0, 0.49, 39.15], [-1.38, 2.33, 38.73], [-2.84, 6.02, 38.75], [-8.48, 6.01, 38.76], [-2.98, 4.17, 38.29], [-8.29, 4.15, 38.35], [-5.67, 3.97, 38.07], [-1.41, 6.42, 37.58], [-3.99, 6.17, 37.26], [-7.26, 6.14, 37.31], [-5.7, 0.49, 36.72], [-7.12, 4.31, 36.84], [-4.25, 4.3, 36.85], [-7.15, 2.45, 36.52], [-4.04, 2.38, 36.44], [-1.32, 1.98, 35.96], [-5.68, 4.68, 35.66], [-8.39, 4.38, 35.55], [-2.95, 4.32, 35.39], [-1.25, 6.34, 35.21], [-2.81, 2.48, 35.07], [-8.2, 2.33, 34.93], [-3.29, 0.9, 34.31], [-7.83, 0.45, 34.91], [-2.08, 2.9, 33.4]], "largest_force_eV_per_A": 0.028}, "notes_on_the_results": {"warnings": ["Spin–orbit coupling may close or invert GeSb₂Te₄'s gap, so its edges may be out by a few tenths of an eV.", "The slab of SrGeTeO₆ carries a field, by which its levels are put 0.27 eV lower at the interface than in its middle. The values are less sure for that.", "SrGeTeO₆'s bare levels, and so the dipole, are those of its partly filled plane, and may be far from a real surface's. So may the line-up, where the crystals hardly bond.", "The crystals have begun to react or mix, and the values include that. These atoms have lost at least half of their shortest bonds to their own crystal, and are bonded to the other: 1 O of SrGeTeO₆ (from Te to Te).", "The comparison with measurements had no search of the whole zone, and took every spin–orbit shift from r²SCAN, so it doesn't test how the edges of GeSb₂Te₄ are found here."]}, "run_times": ["structure search with the learned potential PET-MAD and D3 (146 atoms): 457 s on 16 vCPUs (AMD EPYC).", "r²SCAN+rVV10 potentials and edges of a bulk crystal in our DFT code, 2 runs (7 to 9 atoms): 5 to 18 s each on 16 vCPUs (AMD EPYC, Intel Xeon).", "HSE06 band edges of a bulk crystal in our DFT code, 2 runs (7 to 9 atoms): 10 to 31 s each on 16 vCPUs (AMD EPYC).", "r²SCAN+rVV10 relaxation of a slab in our DFT code, 3 runs (56 to 146 atoms): 42 to 545 s each on 16 vCPUs (Intel Xeon).", "r²SCAN+rVV10 single point of a slab in our DFT code, 3 runs (56 to 146 atoms): 118 to 394 s each on 16 vCPUs (AMD EPYC, Intel Xeon).", "HSE06 band edges of GeSb₂Te₄, at listed points and over the zone, in our DFT code (7 atoms): 35 s on 16 vCPUs (Intel Xeon).", "HSE06 band edges of GeSb₂Te₄ over the zone, without and with spin–orbit coupling, each started from r²SCAN, in our DFT code (7 atoms): 131 s on 16 vCPUs (Intel Xeon).", "HSE06 band edges of SrGeTeO₆, at listed points and over the zone, in our DFT code (9 atoms): 16 s on 16 vCPUs (AMD EPYC)."]}